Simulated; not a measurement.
{"formula": "Ba3YPd2O9", "space_group": "P6_3/mmc", "property": "band gap", "method": {"name": "HSE06, without phonons or spin–orbit coupling", "program": "The DFT code, with its own PAW data", "known_error": "We have no test on such magnets, and in our tests on 44 magnetic insulators of 3d metals HSE06 missed the measured gap by 0.7 eV on average."}, "notes": ["The remaining notes are on the crystal's structure and ground state.", "Without a U, r²SCAN can turn an insulating oxide or halide with moments into a metal.", "r²SCAN can give a metal moments that are too large, or that the real one lacks, and can choose the wrong order."], "caution": "Some of these results are doubtful; see the notes after them.", "values": {"band_gap_eV": 0.23, "gap_type": null, "least_direct_gap_eV": null, "sizes_of_the_largest_moments_within_atomic_spheres_μB": {"Pd": 0.18, "O": 0.14}}, "structure": {"cell": {"a": 5.876, "c": 14.743}, "sites": [["Ba", "2b", 0, 0, 0.25], ["Ba", "4f", "1/3", "2/3", 0.0914], ["Y", "2a", 0, 0, 0], ["Pd", "4f", "1/3", "2/3", 0.6598], ["O", "6h", 0.5166, 0.0332, 0.25], ["O", "12k", 0.1747, 0.3494, 0.5859]], "relaxed_in": "r²SCAN", "starting_structure": "a guess, made by putting other elements into another crystal's structure, and relaxing or resizing it with learned potentials"}, "ground_state": {"method": "r²SCAN", "program": "dft", "energy_above_hull_meV_per_atom": 1, "band_gap_eV": 0.0, "magnetic_order": "ferromagnetic", "kind_of_order_is_decided_in_this_method": false}, "notes_on_the_results": {"notes": ["By itself the majority spin has a gap of 3.56 eV, and the minority spin one of 0.23.", "The band edges were sought over the whole zone, but the least direct gap wasn't.", "HSE06's state is the lowest that the DFT code found in a search among other orbitals, spin states and valences, in the ground state's cell and magnetic order.", "It lies 2.6 meV per atom below the state that HSE06 reaches without a search, which has no gap.", "Its electrons have less symmetry than the structure, which wasn't relaxed in that state.", "A distortion would probably widen the gap.", "The search can miss a lower state, and doesn't try orders of the charges or orbitals that need a larger cell.", "The gap is from a k-mesh of 50 points, and is 2% narrower on one of 147.", "HSE06 can hold up moments and open a false gap in a compound of a 4d or 5d metal that is really a metal, as many ruthenates and molybdates are.", "The remaining notes are on the crystal's structure and ground state.", "The magnetic order is undecided, since a rougher run with opposed spins, which are slight within the atomic spheres, ended near or below parallel spins and wasn't followed up.", "The Pd ions lie on a symmetry axis and, by a rough count from the net moment, may have their d level partly filled. Uniform strains that split it led to no clearly lower state, but no run started from a Jahn–Teller distortion that alternates from ion to ion. So r²SCAN could have missed a gap that needs such a distortion, or an order of the orbitals or charges.", "The ground state's Fermi level lies about 0.2 eV below a gap of about 2.0 eV, with 2 holes between them for every 30 atoms."]}, "run_times": {"this_property": ["HSE06 single point (30 atoms, 50 k-points, spin-polarised): 64 s on 16 vCPUs (Intel Xeon).", "HSE06 search for a lower state of the electrons (30 atoms, 50 k-points, spin-polarised): 63 min on 16 vCPUs (Intel Xeon).", "HSE06 single point with a search for the band edges (30 atoms, 50 k-points, spin-polarised): 2.6 min on 16 vCPUs (Intel Xeon).", "HSE06 single point with a search for the band edges, on a denser k-mesh (30 atoms, 147 k-points, spin-polarised): 11 min on 16 vCPUs (Intel Xeon).", "Together these used 21 vCPU-hours."]}}